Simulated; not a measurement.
{"material": "Ia-3 In₂O₃(110) on P4₂/nmc HfO₂(100)", "family": "junctions of semiconductors and insulators", "design": {"substrate": "HfO2 P4_2/nmc", "film": "In2O3", "fit": 1}, "method": "One abrupt interface between two stoichiometric slabs in vacuum, at 0 K, with the film strained to the substrate. Indices are on the axes of each space group's standard setting. Each crystal was relaxed beforehand in r²SCAN+rVV10 in VASP. The learned potential PET-MAD ranked its faces and endings, and with D3 chose the arrangement, and but for magnetic metals and some other magnets set the film's thinning and inner displacements and each slab's far face, which DFT holds as they are. r²SCAN+rVV10 in our DFT code (PAW, 480 eV, dipole correction) relaxed up to 6 Å on each side of the interface, and the same atoms of each slab alone, for up to three pairs of endings. The values are those of the pair with the highest work of separation less the cost of its two cuts, which is the potential's less what the bare slabs gain in DFT. Band edges are those of the unstrained bulk crystals in HSE06, plus any spin–orbit shift from r²SCAN in VASP, lined up by the atoms' potentials in each slab's middle, and followed to the interface along any field there.", "check_against_measurements": {"summary": "The valence offsets were compared with published measurements on 103 pairs, whatever face was measured, and the conduction offsets on 40, many of them derived from measured gaps. They were 0.91 and 0.93 eV off (root mean square). Half of the valence offsets were within 0.38 eV, but 19 missed by over 1 eV, and the worst by 3.9 eV. Sorted afterwards, those with a face that is said to be made neutral by a partly filled plane, or with a warning of a field, did no better than predicting no change, and those with a gap of over 6 eV were about 1.2 eV off. The work and the dipole are unchecked. About a fifth of the library was added after this comparison: most of its magnets, ordered alloys and semimetals, every crystal of over 24 atoms, and those with Pr, Nd or a noble gas.", "properties": {"valence offset": {"bar": "missed, with a mean error in a change of 0.92 eV, against a bar of 0.35 and 1.76 for predicting no change", "least_change_taken_as_resolved": "0.95 eV"}, "conduction offset": {"bar": "missed, with a mean error in a change of 0.70 eV, against a bar of 0.35 and 1.42 for predicting no change", "least_change_taken_as_resolved": "0.95 eV"}}}, "warnings": ["Only those faces of In₂O₃ that have small cells were tried, so it may have one of lower energy.", "Nothing tests how far the two crystals would react in time, or whether this interface could be grown. Other faces, endings or oxygen contents can give very different values."], "substrate": {"formula": "HfO2", "space_group": "P4_2/nmc", "lattice_lengths_A": [3.564, 3.564, 5.152], "face": "(100)", "cells_in_the_ending": 1, "outer_planes_before_relaxing": "HfO₂, HfO₂ at 1.8 Å", "on_the_relaxed_bare_face": "each element's outermost atom lies at a depth of 0.0 Å for O and 0.3 Å for Hf", "hse06_gap_eV": 6.3, "r2scan_rvv10_gap_without_spin_orbit_coupling_eV": 5.16, "spin_orbit_coupling_included": true, "bare_ionisation_energy_eV": 7.18, "bare_electron_affinity_eV": 0.88}, "film": {"formula": "In2O3", "space_group": "Ia-3", "lattice_lengths_A": [10.15, 10.15, 10.15], "face": "(110)", "cells_in_the_ending": 1, "outer_planes_before_relaxing": "InO₃, In₃O₂ at 0.4 Å, O at 0.6 Å, In₃O₃ at 2.0 Å", "on_the_relaxed_bare_face": "each element's outermost atom lies at a depth of 0.0 Å for O and 0.3 Å for In", "note": "The lattice lengths are the unstrained crystal's, and the bare levels the strained film's.", "hse06_gap_eV": 2.6, "r2scan_rvv10_gap_without_spin_orbit_coupling_eV": 1.61, "spin_orbit_coupling_included": true, "bare_ionisation_energy_eV": 7.19, "bare_electron_affinity_eV": 4.59}, "fit": "1 cell of In₂O₃(110) on 4 of HfO₂(100), with [1-1-1] along [021], in 73.5 Å² and 252 atoms; the film is strained by +1.5% and −0.7% in the plane and −0.3% along its normal", "values": {"valence_offset_eV": -0.01, "conduction_offset_eV": -3.72, "work_of_separation_J_per_m2": 2.88, "shortest_distance_across_A": 2.08, "interface_dipole_eV": -0.01, "alignment": "between types I and II, as the two valence edges are nearly level"}, "standard_errors": {"work_of_separation_J_per_m2": 0.01, "valence_offset_eV": 0.06, "conduction_offset_eV": 0.06, "interface_dipole_eV": 0.05, "shortest_distance_across_A": 0.01}, "definitions": {"valence_offset_eV": "The film's valence edge less the substrate's.", "conduction_offset_eV": "The film's conduction edge less the substrate's.", "work_of_separation_J_per_m2": "The energy to part the interface into two relaxed slabs, with the film still strained.", "shortest_distance_across_A": "The shortest distance between an atom of the substrate and one of the film.", "interface_dipole_eV": "How far joining raises the film's levels against the substrate's, from where a common vacuum level puts them.", "standard_errors": "Rough allowances for tied endings, a field in a slab, charge in r²SCAN's bands or a semimetal's gap on the k-mesh. They aren't statistical, and leave out the method's own error."}, "search": ["the learned potential PET-MAD, with D3's dispersion, relaxed 32 placings of 2 pairs of endings, and has a work of separation of 2.86 J/m² for this one", "HfO₂ ends, before relaxing and in one cell of its face, in HfO₂, HfO₂ at 1.8 Å", "In₂O₃ ends, before relaxing and in one cell of its face, in InO₃, In₃O₂ at 0.4 Å, O at 0.6 Å, In₃O₃ at 2.0 Å"], "other_endings": ["in the same DFT with In₂O₃ ending in In₃O₃, InO₃ at 0.4 Å, InO₃ at 1.8 Å, In₃O₂ at 2.1 Å, which ranks 0.02 J/m² behind: valence offset +0.11 eV, conduction offset −3.59 eV, dipole +0.08 eV and work of separation 2.86 J/m², with a bare ionisation energy of 7.16 eV for In₂O₃ and In–O nearest across (its joined cell's furthest atom, of O, moved 0.40 Å)", "another pair of endings ties with the first, in this ranking or in the potential's alone, so its values could have come first"], "bonding": "shortest distance across 2.08 Å (O–Hf, the film's atom first); contacts within 1.17 times their covalent radii and 0.7 Å of both atoms' shortest: O–Hf 8.2 per nm² at 2.08–2.34 Å, In–O 9.5 per nm² at 2.10–2.31 Å", "structure": {"cell_A": [[7.128, 5.152, 0.0], [-7.128, 5.152, 0.0], [0.0, 0.0, 53.76]], "symbols": "Hf O O Hf O O Hf O O Hf O O Hf O O Hf O O Hf O O Hf O O Hf O O Hf O O Hf O O Hf O O Hf O O Hf O O Hf O O Hf O O Hf O O Hf O O Hf O O Hf O O Hf O O Hf O O Hf O O Hf O O Hf O O Hf O O Hf O O Hf O O Hf O O Hf O O Hf O O Hf O O Hf O O Hf O O Hf O O Hf O O Hf O O Hf O O Hf O O Hf O O Hf O O Hf O O Hf O O Hf O O In O O O In In O O O In O O In O In In O In O O In O O O In In O O O In O O In O In In O In O O In O O O In In O O O In O O In O In In O In O O In O O O In In O O O In O O In O In In O In O O In O O O In In O O O In O O In O In In O In O O In O O O In In O O O In O O In O In In O In O O", "substrate_atoms": 132, "positions_from_the_learned_potential_A": [[-3.56, 7.2, 7.39], [-1.78, 6.06, 7.05], [-1.78, 8.49, 7.12], [-1.78, 4.68, 8.66], [-3.56, 5.85, 8.9], [3.56, 3.31, 8.95], [-3.56, 7.67, 10.88], [-1.78, 6.72, 10.87], [5.34, 4.14, 10.72], [-1.78, 5.15, 12.56], [-3.56, 6.19, 12.56], [3.56, 3.61, 12.56], [-3.56, 7.73, 14.34], [-1.78, 6.69, 14.34], [5.35, 4.11, 14.34], [-1.78, 5.15, 16.12], [-3.56, 6.19, 16.12], [3.56, 3.61, 16.12], [-3.56, 7.73, 17.9], [-1.78, 6.69, 17.9], [5.35, 4.11, 17.9], [-1.78, 5.15, 19.68], [-3.56, 6.19, 19.68], [3.56, 3.61, 19.68], [3.52, 2.63, 21.44], [-1.88, 6.72, 21.46], [5.41, 4.16, 21.49], [-1.83, 5.24, 23.23], [-3.68, 6.21, 23.45], [3.64, 3.61, 23.21], [-3.58, 7.63, 25.0], [-1.62, 6.58, 24.95], [5.12, 3.95, 25.25], [-0.0, 2.05, 7.39], [-5.35, 6.06, 7.05], [1.78, 3.34, 7.12], [-5.35, 4.68, 8.66], [0.0, 0.69, 8.9], [-0.0, 3.31, 8.95], [0.0, 2.52, 10.88], [1.78, 1.57, 10.87], [1.78, 4.14, 10.72], [-5.35, 5.15, 12.56], [0.0, 1.04, 12.56], [-0.0, 3.61, 12.56], [0.0, 2.58, 14.34], [1.78, 1.54, 14.34], [1.78, 4.11, 14.34], [-5.35, 5.15, 16.12], [0.0, 1.04, 16.12], [-0.0, 3.61, 16.12], [0.0, 2.58, 17.9], [1.78, 1.54, 17.9], [1.78, 4.11, 17.9], [-5.35, 5.15, 19.68], [0.0, 1.04, 19.68], [-0.0, 3.61, 19.68], [0.01, 2.56, 21.47], [1.8, 1.55, 21.46], [1.85, 4.16, 21.44], [-5.42, 5.06, 23.33], [-0.04, 1.01, 23.26], [0.34, 3.55, 23.26], [-0.01, 2.64, 24.98], [1.64, 1.45, 25.32], [2.12, 4.03, 25.15], [-0.0, 7.2, 7.39], [1.78, 6.06, 7.05], [1.78, 8.49, 7.12], [1.78, 4.68, 8.66], [0.0, 5.85, 8.9], [-0.0, 8.47, 8.95], [0.0, 7.67, 10.88], [1.78, 6.72, 10.87], [-5.35, 4.14, 10.72], [1.78, 5.15, 12.56], [-0.0, 6.19, 12.56], [-0.0, 8.77, 12.56], [-0.0, 7.73, 14.34], [1.78, 6.69, 14.34], [-5.35, 4.11, 14.34], [1.78, 5.15, 16.12], [-0.0, 6.19, 16.12], [-0.0, 8.77, 16.12], [-0.0, 7.73, 17.9], [1.78, 6.69, 17.9], [-5.35, 4.11, 17.9], [1.78, 5.15, 19.68], [-0.0, 6.19, 19.68], [-0.0, 8.77, 19.68], [-0.0, 7.71, 21.53], [1.86, 6.74, 21.49], [-5.54, 4.17, 21.49], [1.81, 5.17, 23.3], [-0.01, 6.02, 22.88], [-0.12, 8.7, 23.4], [-0.02, 7.99, 25.34], [1.54, 6.64, 24.91], [-5.32, 3.97, 25.07], [3.56, 7.2, 7.39], [5.35, 6.06, 7.05], [-1.78, 3.34, 7.12], [5.35, 4.68, 8.66], [3.57, 5.85, 8.9], [-3.57, 3.31, 8.95], [3.57, 7.67, 10.88], [-1.78, 1.57, 10.87], [-1.78, 4.14, 10.72], [5.35, 5.15, 12.56], [3.56, 6.19, 12.56], [-3.56, 3.61, 12.56], [-3.56, 2.58, 14.34], [-1.78, 1.54, 14.34], [-1.78, 4.11, 14.34], [5.35, 5.15, 16.12], [3.56, 6.19, 16.12], [-3.56, 3.61, 16.12], [-3.56, 2.58, 17.9], [-1.78, 1.54, 17.9], [-1.78, 4.11, 17.9], [5.35, 5.15, 19.68], [3.56, 6.19, 19.68], [-3.56, 3.61, 19.68], [-3.51, 2.57, 21.46], [-1.78, 1.55, 21.45], [-1.73, 4.11, 21.49], [5.33, 5.05, 23.38], [3.65, 6.23, 23.44], [-3.73, 3.64, 23.16], [-3.57, 2.65, 25.02], [-1.62, 1.45, 25.29], [-1.8, 3.87, 24.69], [-0.34, 2.52, 46.46], [-1.58, 7.0, 46.71], [1.8, 6.28, 46.67], [-2.01, 3.82, 46.57], [3.53, 7.53, 46.36], [-3.55, 7.47, 46.41], [-5.09, 3.85, 46.38], [5.31, 6.24, 46.41], [1.58, 1.71, 46.51], [0.31, 7.79, 46.24], [3.46, 3.93, 45.11], [0.2, 3.86, 44.95], [-1.55, 5.27, 45.07], [-0.18, 9.46, 44.82], [1.79, 5.29, 44.77], [-5.36, 5.26, 44.84], [-3.42, 6.22, 44.67], [5.1, 5.27, 44.51], [3.4, 6.67, 44.37], [0.05, 6.61, 44.41], [3.31, 2.71, 43.19], [-5.09, 3.86, 43.14], [-1.84, 4.3, 43.14], [1.46, 1.49, 43.12], [0.01, 3.06, 42.93], [0.0, 8.21, 42.96], [-1.44, 1.5, 42.86], [1.87, 4.29, 42.79], [5.07, 3.85, 42.8], [-3.32, 2.74, 42.7], [-0.1, 6.66, 41.51], [-3.4, 6.74, 41.45], [-5.11, 5.3, 41.42], [3.4, 6.3, 41.25], [5.34, 5.3, 41.18], [-1.79, 5.3, 41.18], [0.16, 9.45, 41.12], [1.54, 5.3, 40.94], [-0.17, 3.86, 40.92], [-3.47, 3.94, 40.86], [-0.24, 7.87, 39.64], [-1.52, 1.58, 39.57], [-5.41, 6.3, 39.56], [5.02, 3.94, 39.5], [-3.57, 7.53, 39.4], [3.56, 7.53, 39.39], [2.1, 3.94, 39.3], [-1.72, 6.29, 39.23], [1.52, 6.73, 39.23], [0.24, 2.72, 39.16], [-3.66, 3.94, 37.93], [0.17, 9.01, 37.87], [5.59, 5.3, 37.85], [-0.17, 4.3, 37.67], [-5.35, 5.3, 37.61], [1.78, 5.3, 37.61], [3.73, 6.29, 37.54], [-2.03, 5.3, 37.36], [-3.74, 6.74, 37.34], [0.09, 1.51, 37.28], [3.32, 7.87, 36.06], [2.04, 3.86, 35.99], [5.28, 4.3, 35.98], [1.46, 6.66, 35.92], [-0.0, 8.22, 35.82], [0.0, 3.06, 35.82], [-1.47, 6.66, 35.72], [-5.29, 4.3, 35.65], [-2.04, 3.86, 35.65], [-3.33, 7.88, 35.58], [-0.1, 1.51, 34.35], [3.73, 6.74, 34.29], [2.02, 5.3, 34.27], [-3.73, 6.3, 34.09], [-1.78, 5.3, 34.03], [5.34, 5.3, 34.03], [0.16, 4.3, 33.96], [-5.59, 5.3, 33.79], [-0.17, 9.01, 33.76], [3.66, 3.94, 33.7], [-0.24, 2.72, 32.48], [-1.52, 6.73, 32.41], [1.72, 6.3, 32.4], [-2.1, 3.94, 32.34], [3.56, 7.53, 32.24], [-3.57, 7.53, 32.24], [-5.03, 3.94, 32.14], [5.41, 6.29, 32.07], [1.52, 1.58, 32.07], [0.24, 7.88, 32.0], [3.46, 3.92, 30.78], [0.19, 3.86, 30.73], [-1.54, 5.3, 30.71], [-0.17, 9.45, 30.52], [1.79, 5.29, 30.49], [-5.35, 5.3, 30.45], [-3.4, 6.29, 30.36], [5.08, 5.28, 30.24], [3.39, 6.74, 30.19], [0.1, 6.65, 30.12], [3.32, 2.68, 28.88], [-5.11, 3.88, 28.81], [-1.79, 4.35, 28.83], [1.48, 1.49, 28.71], [0.02, 3.05, 28.73], [-0.02, 8.23, 28.71], [-1.47, 1.51, 28.6], [1.88, 4.32, 28.54], [5.04, 3.85, 28.51], [-3.3, 2.78, 28.5], [-0.06, 6.71, 27.14], [-3.38, 6.79, 26.99], [-5.12, 5.26, 27.02], [3.38, 6.46, 26.89], [5.25, 5.31, 26.95], [-1.73, 5.29, 26.8], [0.06, 9.46, 26.89], [1.59, 5.34, 26.73], [-0.1, 3.8, 26.69], [-3.38, 3.95, 26.69]], "relaxed_positions_A": [[-3.56, 7.2, 7.39], [-1.78, 6.06, 7.05], [-1.78, 8.49, 7.12], [-1.78, 4.68, 8.66], [-3.56, 5.85, 8.9], [3.56, 3.31, 8.95], [-3.56, 7.67, 10.88], [-1.78, 6.72, 10.87], [5.34, 4.14, 10.72], [-1.78, 5.15, 12.56], [-3.56, 6.19, 12.56], [3.56, 3.61, 12.56], [-3.56, 7.73, 14.34], [-1.78, 6.69, 14.34], [5.35, 4.11, 14.34], [-1.78, 5.15, 16.12], [-3.56, 6.19, 16.12], [3.56, 3.61, 16.12], [-3.56, 7.73, 17.9], [-1.78, 6.69, 17.9], [5.35, 4.11, 17.9], [-1.78, 5.15, 19.68], [-3.56, 6.19, 19.68], [3.56, 3.61, 19.68], [3.51, 2.62, 21.43], [-1.88, 6.71, 21.47], [5.4, 4.14, 21.49], [-1.83, 5.25, 23.22], [-3.69, 6.21, 23.46], [3.64, 3.6, 23.21], [-3.58, 7.64, 25.0], [-1.62, 6.59, 24.94], [5.12, 3.96, 25.25], [-0.0, 2.05, 7.39], [-5.35, 6.06, 7.05], [1.78, 3.34, 7.12], [-5.35, 4.68, 8.66], [0.0, 0.69, 8.9], [-0.0, 3.31, 8.95], [0.0, 2.52, 10.88], [1.78, 1.57, 10.87], [1.78, 4.14, 10.72], [-5.35, 5.15, 12.56], [0.0, 1.04, 12.56], [0.0, 3.61, 12.56], [0.0, 2.58, 14.34], [1.78, 1.54, 14.34], [1.78, 4.11, 14.34], [-5.35, 5.15, 16.12], [0.0, 1.04, 16.12], [0.0, 3.61, 16.12], [0.0, 2.58, 17.9], [1.78, 1.54, 17.9], [1.78, 4.11, 17.9], [-5.35, 5.15, 19.68], [0.0, 1.04, 19.68], [0.0, 3.61, 19.68], [0.01, 2.56, 21.46], [1.79, 1.53, 21.48], [1.86, 4.15, 21.43], [-5.42, 5.05, 23.31], [-0.05, 1.01, 23.31], [0.36, 3.54, 23.26], [-0.02, 2.64, 24.98], [1.64, 1.48, 25.36], [2.13, 4.05, 25.15], [-0.0, 7.2, 7.39], [1.78, 6.06, 7.05], [1.78, 8.49, 7.12], [1.78, 4.68, 8.66], [0.0, 5.85, 8.9], [-0.0, 8.47, 8.95], [0.0, 7.67, 10.88], [1.78, 6.72, 10.87], [-5.35, 4.14, 10.72], [1.78, 5.15, 12.56], [0.0, 6.19, 12.56], [0.0, 8.77, 12.56], [0.0, 7.73, 14.34], [1.78, 6.69, 14.34], [-5.35, 4.11, 14.34], [1.78, 5.15, 16.12], [0.0, 6.19, 16.12], [0.0, 8.77, 16.12], [0.0, 7.73, 17.9], [1.78, 6.69, 17.9], [-5.35, 4.11, 17.9], [1.78, 5.15, 19.68], [0.0, 6.19, 19.68], [0.0, 8.77, 19.68], [-0.0, 7.7, 21.51], [1.86, 6.72, 21.5], [-5.53, 4.14, 21.49], [1.81, 5.17, 23.29], [-0.0, 6.01, 22.89], [-0.11, 8.7, 23.4], [-0.02, 7.99, 25.34], [1.54, 6.65, 24.91], [-5.32, 3.99, 25.09], [3.56, 7.2, 7.39], [5.35, 6.06, 7.05], [-1.78, 3.34, 7.12], [5.35, 4.68, 8.66], [3.57, 5.85, 8.9], [-3.57, 3.31, 8.95], [3.57, 7.67, 10.88], [-1.78, 1.57, 10.87], [-1.78, 4.14, 10.72], [5.35, 5.15, 12.56], [3.56, 6.19, 12.56], [-3.56, 3.61, 12.56], [-3.56, 2.58, 14.34], [-1.78, 1.54, 14.34], [-1.78, 4.11, 14.34], [5.35, 5.15, 16.12], [3.56, 6.19, 16.12], [-3.56, 3.61, 16.12], [-3.56, 2.58, 17.9], [-1.78, 1.54, 17.9], [-1.78, 4.11, 17.9], [5.35, 5.15, 19.68], [3.56, 6.19, 19.68], [-3.56, 3.61, 19.68], [-3.51, 2.57, 21.45], [-1.78, 1.53, 21.48], [-1.74, 4.09, 21.5], [5.33, 5.04, 23.34], [3.66, 6.22, 23.45], [-3.74, 3.63, 23.16], [-3.56, 2.64, 25.01], [-1.64, 1.48, 25.32], [-1.79, 3.88, 24.69], [-0.34, 2.51, 46.46], [-1.58, 6.99, 46.71], [1.8, 6.27, 46.68], [-2.01, 3.81, 46.58], [3.53, 7.52, 46.37], [-3.55, 7.46, 46.41], [-5.09, 3.85, 46.38], [5.31, 6.23, 46.41], [1.58, 1.7, 46.51], [0.31, 7.78, 46.24], [3.46, 3.92, 45.12], [0.2, 3.85, 44.96], [-1.55, 5.26, 45.08], [-0.18, 9.45, 44.82], [1.79, 5.28, 44.77], [-5.36, 5.25, 44.84], [-3.42, 6.22, 44.67], [5.1, 5.27, 44.52], [3.39, 6.66, 44.38], [0.05, 6.6, 44.42], [3.31, 2.7, 43.19], [-5.09, 3.85, 43.14], [-1.84, 4.29, 43.14], [1.46, 1.48, 43.12], [0.0, 3.05, 42.93], [0.0, 8.2, 42.97], [-1.44, 1.49, 42.86], [1.86, 4.28, 42.8], [5.07, 3.84, 42.81], [-3.32, 2.73, 42.7], [-0.1, 6.65, 41.52], [-3.4, 6.73, 41.45], [-5.11, 5.29, 41.43], [3.4, 6.29, 41.25], [5.34, 5.29, 41.19], [-1.79, 5.29, 41.19], [0.16, 9.44, 41.12], [1.54, 5.29, 40.95], [-0.17, 3.85, 40.93], [-3.47, 3.93, 40.86], [-0.24, 7.86, 39.64], [-1.52, 1.57, 39.57], [-5.41, 6.29, 39.56], [5.02, 3.93, 39.5], [-3.57, 7.52, 39.4], [3.56, 7.52, 39.4], [2.1, 3.93, 39.3], [-1.72, 6.28, 39.23], [1.52, 6.72, 39.23], [0.24, 2.71, 39.16], [-3.66, 3.93, 37.93], [0.17, 9.0, 37.88], [5.59, 5.29, 37.85], [-0.17, 4.29, 37.68], [-5.35, 5.29, 37.61], [1.78, 5.29, 37.61], [3.72, 6.28, 37.54], [-2.03, 5.29, 37.37], [-3.74, 6.73, 37.35], [0.09, 1.5, 37.29], [3.32, 7.86, 36.06], [2.04, 3.86, 35.99], [5.28, 4.29, 35.99], [1.46, 6.65, 35.92], [-0.0, 8.21, 35.82], [-0.0, 3.05, 35.82], [-1.47, 6.65, 35.72], [-5.29, 4.29, 35.66], [-2.04, 3.85, 35.65], [-3.33, 7.87, 35.58], [-0.1, 1.5, 34.36], [3.73, 6.73, 34.3], [2.02, 5.29, 34.27], [-3.73, 6.29, 34.1], [-1.78, 5.29, 34.03], [5.34, 5.29, 34.03], [0.16, 4.29, 33.97], [-5.59, 5.29, 33.79], [-0.17, 9.0, 33.77], [3.66, 3.93, 33.71], [-0.24, 2.71, 32.48], [-1.52, 6.72, 32.41], [1.72, 6.29, 32.41], [-2.11, 3.93, 32.34], [3.56, 7.52, 32.24], [-3.57, 7.52, 32.24], [-5.03, 3.93, 32.14], [5.41, 6.28, 32.08], [1.52, 1.57, 32.07], [0.24, 7.87, 32.0], [3.46, 3.92, 30.8], [0.18, 3.86, 30.75], [-1.54, 5.3, 30.7], [-0.18, 9.45, 30.53], [1.79, 5.28, 30.48], [-5.35, 5.29, 30.44], [-3.4, 6.28, 30.38], [5.08, 5.28, 30.24], [3.38, 6.73, 30.21], [0.1, 6.65, 30.13], [3.32, 2.67, 28.88], [-5.11, 3.87, 28.82], [-1.79, 4.34, 28.84], [1.48, 1.48, 28.72], [0.02, 3.05, 28.72], [-0.02, 8.22, 28.7], [-1.47, 1.5, 28.62], [1.88, 4.3, 28.55], [5.04, 3.84, 28.53], [-3.3, 2.77, 28.49], [-0.06, 6.71, 27.14], [-3.37, 6.78, 27.01], [-5.12, 5.25, 27.01], [3.37, 6.45, 26.91], [5.24, 5.3, 26.95], [-1.73, 5.29, 26.79], [0.05, 9.46, 26.9], [1.59, 5.33, 26.73], [-0.1, 3.8, 26.7], [-3.37, 3.94, 26.69]], "largest_force_eV_per_A": 0.026}, "run_times": ["structure search with the learned potential PET-MAD and D3 (252 atoms): 748 s on 16 vCPUs (AMD EPYC).", "r²SCAN+rVV10 potentials and edges of a bulk crystal in our DFT code, 2 runs (6 to 40 atoms): 4 to 42 s each on 16 vCPUs (AMD EPYC, Intel Xeon).", "HSE06 band edges of a bulk crystal in our DFT code (6 atoms): 7 s on 16 vCPUs (AMD EPYC).", "HSE06 band edges of a bulk crystal in our DFT code (40 atoms): 15 s on 60 vCPUs (AMD EPYC).", "r²SCAN+rVV10 relaxation of a slab in our DFT code, 5 runs (120 to 252 atoms): 60 to 1,020 s each on 16 vCPUs (AMD EPYC).", "r²SCAN+rVV10 single point of a slab in our DFT code, 2 runs (252 atoms): 328 to 516 s each on 60 vCPUs (AMD EPYC, Intel Xeon).", "r²SCAN+rVV10 single point of a slab in our DFT code, 3 runs (120 to 132 atoms): 120 to 189 s each on 16 vCPUs (AMD EPYC)."]}